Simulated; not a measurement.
{"reaction": "H2O + Si(OCH3)(OSiH3)3 → Si(OH)(OSiH3)3 + CH3OH", "site": "Si(OCH3)(OSiH3)3 stands for a methoxy group. The surface is silica.", "what": "Exchange. It breaks H–O and C–O, and makes H–O and C–O.", "about": "In area-selective deposition, unwanted growth often starts at a few sites or flaws of the surface that should stay bare. This is one first reaction at such a site, of a precursor, a fragment of one, an inhibitor, a co-reactant or a by-product. The second reactant is a small molecule that stands for one site of a surface, and its other groups only cap the bonds that would go on into the solid. It's free in the gas, so it lacks the solid's stiffness, crowding and neighbouring sites, and a cap that bends round and binds can set a value or a trend. Each molecule is taken as a monomer, though some dimerise, as many of Al's do. The entropies and rates are those of two free molecules, so they don't give a chance of sticking to a surface. The reaction was listed by rule, so the same pair may react faster in another way, and its molecules may never have been made. A complex may be held by a cap, and needn't be the lowest. Formulas show which atoms were joined at the start, and no multiple bonds.", "method": {"program": "PySCF 2.15.1, in Gaussian basis sets with density fitting. Elements beyond Kr have scalar-relativistic core potentials, and lighter ones no relativity.", "search": "The learned potential OrbMol-v2 searched each molecule's shapes, conformers and spins. It sought the path from random guesses with the bonds half made, and by drawing the free molecules together, and followed each saddle down on both sides. Isomers of one complex are taken to interconvert freely.", "structures": "The lowest few forms of each molecule and the lowest path's saddles were relaxed in ωB97X-D3(BJ), in def2-TZVP with def2-SVP on C and H. So were that path's intermediates, and the reactants' complex and the deepest one where the potential binds them by over 34 kJ/mol, in one whole spin. That functional also gave the harmonic vibrations (by finite differences), the dipoles, the Mayer bond orders and the Hirshfeld charges, whose free atoms are spherical, spin-restricted Hartree–Fock ones.", "energies": "Single points on those structures in def2-TZVPD, with no counterpoise correction. ωB97M-V is the main method, and each molecule has the spin that is lowest in it. Open shells are unrestricted, and so is a singlet saddle, pair's complex or molecule with a partly filled d shell, where ωB97X-D3(BJ) finds that lower. Those states were tested for stability only in that functional, from which the others start. The d⁰ molecules of Cr, Ru and Os were tested too, unless a doubt says otherwise, but are taken as open shells only where all four functionals prefer that by 8 kJ/mol or more, since exact exchange favours it. Other singlet molecules are restricted and untested. r²SCAN has no exact exchange, and usually puts barriers too low. Spin–orbit coupling is left out, but for the levels of free O, OH and halogen atoms, which are from separate first-order PBE0 runs in our DFT code.", "CCSD(T)": "On restricted Hartree–Fock orbitals with a frozen core, in def2-TZVPP, plus MP2's change on going to def2-QZVPP. It isn't extrapolated to a complete basis. Transition metals' outer s and p shells, and the d shells of Ga to Br and In to I, are correlated in these valence bases with no counterpoise correction, which overbinds their saddles and complexes (by up to 26 kJ/mol, or 39%, in a few tests in MP2).", "thermal_terms": "Ideal gases at 1 bar, of rigid rotors with unscaled harmonic vibrations, each in one conformer. The entropy of modes under about 100 cm⁻¹ is damped by Grimme's formula. All the methods share these terms.", "rates": "Transition-state theory from the free reactants over each saddle, with Eckart's tunnelling. That is in series with their meeting, as hard spheres 5 Å across, and with the products' parting, by detailed balance with such a meeting (or for a single product, with its falling apart at kT/h). They're forward rates, in the limit of high pressure, with any complex in a steady state. An error of 10 kJ/mol changes one eightfold at 300 °C. The shared entropies' error can be tenfold too, and isn't in the spread."}, "known_errors": ["Against measurements on small molecules, ωB97M-V missed three of our five marks. Its reaction enthalpies are off by 7 kJ/mol on average (8%) in 27 cases with no transition metal, which passed, and by 20 (24%) in 14 with one, which missed. Its 16 rates of abstraction are off threefold on average, which passed. Its 12 other rates are off twentyfold, and their changes between like cases by 106%, which missed. The worst are its only two of transition metals: Ti(NMe2)4 with NH3 is ten million times too slow, for no known reason, and Fe(CO)4 with H2, which changes spin, 20,000 times too fast. Its 20 activation energies are off by 7 kJ/mol (42%), which missed. In that order CCSD(T), which lacks that Ti case, is off by 6%, 16%, elevenfold, eightfold and 21%. Four more cases have no calculated rate. Nearly all the rates are of silanes and germanes, and none is of Mo, W, Ru, Rh or Ir, nor of an exchange between centres, a silylation, an addition to an oxo or a transfer of O.", "In 47 random cases with a rate, most of them small, a separate search from other random starts gave one over ten times higher in 1 (2%), by 300,000 times, and over ten times lower in 2.", "DFT refines only the potential's lowest saddle for a stage, unless that fails. ", "No site's model was checked against a measurement on a surface. So a small difference between two sites may be chance."], "molecules": {"H2O": {"spin": "singlet", "reacting_bonds": ["H–O 0.96 Å, order 1.00"], "dipole_D": 2.05, "symmetry_number": 2}, "Si(OCH3)(OSiH3)3": {"spin": "singlet", "reacting_bonds": ["C–O 1.42 Å, order 0.87"], "charges_e": ["C -0.02"], "dipole_D": 1.13, "symmetry_number": 1}, "Si(OH)(OSiH3)3": {"spin": "singlet", "reacting_bonds": ["H–O 0.96 Å, order 0.93"], "dipole_D": 0.85, "symmetry_number": 1}, "CH3OH": {"spin": "singlet", "reacting_bonds": ["C–O 1.42 Å, order 0.97"], "charges_e": ["C -0.04"], "dipole_D": 1.78, "symmetry_number": 1}}, "reaction_enthalpy_at_298_K_kJ_mol": {"ωB97M-V": 5.6, "PW6B95-D3(BJ)": 4.7, "PBE0-D3(BJ)": 4.8, "r²SCAN-D4": 4.7, "CCSD(T)": 6.0, "range": "1.3 kJ/mol, of values near zero", "signs": "agree"}, "of_which_zero_point_kJ_mol": 3.8, "reaction_entropy_at_298_K_J_mol_K": 16.0, "ωB97M-V_reaction_free_energy_at_1_bar_kJ_mol": {"100 °C": -0.8, "200 °C": -3.1, "300 °C": -5.4, "400 °C": -7.9}, "paths": [{"whole_spin": "singlet", "tries": 224, "path": "The lowest that one search found. A lower one may exist.", "another_search": "Those tries were in two searches, and the other's path is 0.1 powers of ten slower at 300 °C in ωB97M-V.", "stages": [{"saddle_between": "the reactants' complex and the products' complex, by descents on the potential, whose saddle is like this one", "imaginary_mode_cm-1": "161i", "enthalpy_over_the_free_reactants_at_298_K_kJ_mol": {"ωB97M-V": 275.0, "PW6B95-D3(BJ)": 274.6, "PBE0-D3(BJ)": 274.1, "r²SCAN-D4": 259.6, "range": "15.4 kJ/mol, 6% of their mean size", "signs": "agree"}, "of_which_zero_point_kJ_mol": 10.6, "entropy_at_298_K_J_mol_K": -185.6, "parting": ["H–O 1.00 Å, order 0.88", "C–O 2.39 Å, order 0.13"], "forming": ["H–O 4.13 Å, order 0.00", "C–O 1.60 Å, order 0.61"], "charge_on_the_first_reactants_atoms_e": 0.39, "structure_Å": "O 0.00 0.00 0.00; H 0.80 -0.32 -0.45; H -0.71 -0.69 -0.13; C 0.19 0.03 1.59; H 0.91 0.84 1.77; H -0.82 0.24 1.92; H 0.56 -0.96 1.84; O -0.01 -0.43 3.93; Si -1.14 -1.49 4.11; O -0.56 -3.05 4.23; Si 0.99 -3.41 3.86; H 1.34 -2.93 2.48; H 1.13 -4.89 3.85; H 1.98 -2.84 4.81; O -2.15 -1.59 2.76; Si -2.30 -2.51 1.46; H -3.71 -2.77 1.09; H -1.51 -3.77 1.49; H -1.74 -1.76 0.24; O -2.17 -1.27 5.36; Si -2.12 -0.05 6.46; H -2.29 1.28 5.80; H -0.85 -0.05 7.23; H -3.25 -0.25 7.40"}], "lowest_complexes_found": [{"what": "the products' complex", "enthalpy_over_the_free_reactants_at_298_K_kJ_mol": {"ωB97M-V": -24.6, "PW6B95-D3(BJ)": -22.8, "PBE0-D3(BJ)": -26.3, "r²SCAN-D4": -27.1, "range": "4.3 kJ/mol, 17% of their mean size", "signs": "agree"}, "entropy_at_298_K_J_mol_K": -140.4, "parting": ["H–O 1.90 Å, order 0.06", "C–O 3.60 Å, order 0.00"], "forming": ["H–O 0.98 Å, order 0.89", "C–O 1.43 Å, order 0.93"], "charge_on_the_first_reactants_atoms_e": 0.11}]}], "rates": {"°C": [100, 200, 300, 400], "log10_rate_constant_cm3_per_molecule_and_s": {"ωB97M-V": [-54.5, -46.0, -40.4, -36.5], "PW6B95-D3(BJ)": [-54.4, -46.0, -40.4, -36.4], "PBE0-D3(BJ)": [-54.3, -45.9, -40.3, -36.4], "r²SCAN-D4": [-52.3, -44.3, -39.0, -35.3], "range": [2.2, 1.7, 1.4, 1.2]}, "ωB97M-V_log10_chance_per_collision": [-45.2, -36.8, -31.3, -27.3], "ωB97M-V_limited_at_300_°C_by": "a saddle", "ωB97M-V_tunnelling_factor_at_the_highest_saddle": [1.0, 1.0, 1.0, 1.0]}, "run_times": ["search over shapes, conformers and spins, with the learned potential OrbMol-v2, 4 runs (3 to 21 atoms): 12 to 102 s each on 4 vCPUs (AMD EPYC, Intel Xeon).", "ωB97X-D3(BJ) relaxations and vibrations, and single points in four functionals, in PySCF, 2 runs (3 to 6 atoms): 18 to 31 s each on 4 vCPUs (AMD EPYC).", "ωB97X-D3(BJ) relaxations and vibrations, and single points in four functionals, in PySCF, 2 runs (18 to 21 atoms): 841 to 1,387 s each on 16 vCPUs (AMD EPYC).", "search for a reaction's path, with the learned potential OrbMol-v2, 2 runs (24 atoms): 567 to 953 s each on 16 vCPUs (AMD EPYC, Intel Xeon).", "ωB97X-D3(BJ) saddle search and vibrations, and single points in four functionals, in PySCF, 2 runs (24 atoms): 2,629 to 3,928 s each on 16 vCPUs (AMD EPYC).", "ωB97X-D3(BJ) relaxation of a complex, its vibrations, and single points in four functionals, in PySCF, 2 runs (24 atoms): 2,015 to 2,555 s each on 16 vCPUs (AMD EPYC).", "CCSD(T) in a triple-zeta basis, and MP2 in that and a quadruple-zeta one, in PySCF, 2 runs (3 to 6 atoms): 5 to 21 s each on 4 vCPUs (AMD EPYC).", "CCSD(T) in a triple-zeta basis, and MP2 in that and a quadruple-zeta one, in PySCF, 2 runs (18 to 21 atoms): 2,773 to 4,379 s each on 32 vCPUs (AMD EPYC, Intel Xeon)."]}